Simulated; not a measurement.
{"material": "C2/m NbAs₂(10-1) on F-43m CdSe(100)", "family": "metals on semiconductors and insulators", "design": {"substrate": "CdSe F-43m", "film": "NbAs2", "fit": 1}, "method": "One abrupt interface between two stoichiometric slabs in vacuum, at 0 K, with the film strained to the substrate. Indices are on the axes of each space group's standard setting. Each crystal was relaxed beforehand in r²SCAN+rVV10 in VASP. The learned potential PET-MAD ranked its faces and endings, and with D3 chose the arrangement, and but for magnetic metals and some other magnets set the film's thinning and inner displacements and each slab's far face, which DFT holds as they are. r²SCAN+rVV10 in our DFT code (PAW, 480 eV, dipole correction) relaxed up to 6 Å on each side of the interface, and the same atoms of each slab alone, for up to three pairs of endings. The values are those of the pair with the highest work of separation less the cost of its two cuts, which is the potential's less what the bare slabs gain in DFT. Band edges are those of the unstrained bulk crystals in HSE06, plus any spin–orbit shift from r²SCAN in VASP, lined up by the atoms' potentials in each slab's middle, and followed to the interface along any field there.", "check_against_measurements": {"summary": "The barriers were compared with published measurements on 249 pairs, whatever face was measured and with a pair's two barriers related by its measured gap, and were 0.45 eV off for electrons and 0.53 for holes (root mean square), with the largest misses on wide gaps. Their differences between two substrates under one metal beat predicting none, though for electrons only narrowly without the gaps of over 5 eV, but those between two metals on one substrate didn't: they were 0.44 eV off against 0.38, though 70% of those measured at 0.2 eV or more had the right sign. The works were compared with those of 62 pairs, mostly from liquid drops on ceramics or glass and then raised by 28% (the median by which the solid metals' calculated surface energies exceed their liquids' measured surface tensions), and were 0.76 J/m² too high on average, most of all on nitrides, SiC and diamond, and their differences were worse than predicting none (1.04 against 0.54 J/m²). The dipole is unchecked. Where two metals' barriers were calculated to differ by 0.65 eV or more, the measured difference was typically a third of that, so a ranking of metals is the calculation's, and may not hold in real contacts. The 25 electron barriers that were calculated at 0.6 eV or less, with 1.5 eV or more for holes, were 0.5 eV too low on average. About a fifth of the library was added after this comparison: most of its magnets, ordered alloys and semimetals, every crystal of over 24 atoms, and those with Pr, Nd or a noble gas. Eleven electron barriers with those metals, seven of them Cr's, were then 0.77 eV off, or 0.43 without Cr on BN, which was 2.2 eV too low. Three more were stopped unfinished.", "properties": {"electron barrier": {"bar": "missed, with an error in a change of substrate of 0.63 eV, against a bar of 0.40 and 1.31 for predicting no change", "least_change_taken_as_resolved": "0.65 eV"}, "hole barrier": {"bar": "missed, with an error in a change of substrate of 0.80 eV, against a bar of 0.40 and 1.71 for predicting no change", "least_change_taken_as_resolved": "0.8 eV"}}, "failed": {"a barrier's change between two metals on one substrate": "an error of 0.44 eV, against a bar of 0.40 and 0.38 for predicting no change", "work of separation": "an error in a change of 1.04 J/m², against a bar of 0.45 and 0.54 for predicting no change"}}, "known_limit": "Against measurements of liquid metals on crystals with a gap, this method's works of separation did worse than predicting no change. They are those of ideal, clean faces, and can be many times the measured ones, above all on diamond, SiC and nitrides. Our DFT code often warns that a k-mesh, which is shifted off Γ, lacks the crystal's symmetry. For 107 bulk crystals with that warning, the HSE06 gaps were within 0.1 eV of VASP's. Its effect on the slabs is untested.", "warnings": ["Nothing tests how far the two crystals would react in time, or whether this interface could be grown. Other faces, endings or oxygen contents can give very different values."], "caution": "Some of these results are doubtful; see the notes after them.", "substrate": {"formula": "CdSe", "space_group": "F-43m", "lattice_lengths_A": [6.111, 6.111, 6.111], "face": "(100)", "cells_in_the_ending": 2, "outer_planes_before_relaxing": "Se, Cd₂ at 1.5 Å", "on_the_relaxed_bare_face": "each element's outermost atom lies at a depth of 0.0 Å for Se and 1.9 Å for Cd", "hse06_gap_eV": 1.39, "r2scan_rvv10_gap_without_spin_orbit_coupling_eV": 1.01, "spin_orbit_coupling_included": true, "bare_ionisation_energy_eV": 7.13, "bare_electron_affinity_eV": 5.74}, "film": {"formula": "NbAs2", "space_group": "C2/m", "lattice_lengths_A": [9.362, 3.405, 7.82], "face": "(10-1)", "cells_in_the_ending": 1, "outer_planes_before_relaxing": "As, As at 0.6 Å, Nb at 1.2 Å, Nb at 1.7 Å", "on_the_relaxed_bare_face": "each element's outermost atom lies at a depth of 0.0 Å for As and 1.2 Å for Nb", "note": "The lattice lengths are the unstrained crystal's, and the bare levels the strained film's.", "bare_work_function_eV": 5.23}, "fit": "5 cells of NbAs₂(10-1) on 8 of CdSe(100), with [101] along [01-1], in 149.4 Å² and 248 atoms; the film is strained by +1.5% and −1.4% in the plane and +0.2% along its normal", "values": {"electron_barrier_eV": 0.15, "hole_barrier_eV": 1.24, "work_of_separation_J_per_m2": 0.94, "shortest_distance_across_A": 2.45, "interface_dipole_eV": -0.66}, "standard_errors": {"electron_barrier_eV": 0.2, "hole_barrier_eV": 0.2, "interface_dipole_eV": 0.2}, "definitions": {"electron_barrier_eV": "The substrate's conduction edge less the Fermi level.", "hole_barrier_eV": "The Fermi level less the substrate's valence edge.", "work_of_separation_J_per_m2": "The energy to part the interface into two relaxed slabs, with the film still strained.", "shortest_distance_across_A": "The shortest distance between an atom of the substrate and one of the film.", "interface_dipole_eV": "How far joining raises the film's levels against the substrate's, from where a common vacuum level puts them.", "standard_errors": "Rough allowances for tied endings, a field in a slab, charge in r²SCAN's bands or a semimetal's gap on the k-mesh. They aren't statistical, and leave out the method's own error."}, "search": ["the learned potential PET-MAD, with D3's dispersion, relaxed 32 placings of 2 pairs of endings, and has a work of separation of 1.18 J/m² for this one", "CdSe(100) is made neutral by a partly filled outer plane, and ends, before relaxing and in 2 cells of its face, in Se, Cd₂ at 1.5 Å", "NbAs₂ ends, before relaxing and in one cell of its face, in As, As at 0.6 Å, Nb at 1.2 Å, Nb at 1.7 Å"], "other_endings": ["in the same DFT with CdSe ending in Cd, Se₂ at 1.5 Å, which ranks 0.19 J/m² behind: electron barrier 0.82 eV, hole barrier 0.57 eV, dipole −0.04 eV and work of separation 0.46 J/m², with a bare ionisation energy of 5.83 eV for CdSe and As–Cd nearest across (its joined cell's furthest atom, of Cd, moved 1.73 Å; less sure, for a rearranged joined cell and a rearranged bare slab)"], "bonding": "shortest distance across 2.45 Å (As–Se, the film's atom first); contacts within 1.17 times their covalent radii and 0.7 Å of both atoms' shortest: As–Se 0.7 per nm² at 2.45 Å, As–Cd 6.7 per nm² at 2.58–2.82 Å, Nb–Se 3.3 per nm² at 2.67–2.69 Å", "structure": {"cell_A": [[0.0, 8.642, 0.0], [-17.284, 0.0, 0.0], [0.0, 0.0, 53.76]], "symbols": "Se Cd Cd Se Se Cd Cd Se Se Cd Cd Se Se Cd Cd Se Se Cd Cd Se Se Cd Cd Se Se Cd Cd Se Se Cd Cd Se Se Cd Cd Se Se Cd Cd Se Se Cd Cd Se Se Cd Cd Se Se Cd Cd Se Se Cd Cd Se Se Cd Cd Se Se Cd Cd Se Se Cd Cd Se Se Cd Cd Se Se Cd Cd Se Se Cd Cd Se Se Cd Cd Se Se Cd Cd Se Se Cd Cd Se Se Cd Cd Se Se Cd Cd Se Se Cd Cd Se Se Cd Cd Se Se Cd Cd Se Se Cd Cd Se Se Cd Cd Se Se Cd Cd Se Se Cd Cd Se As As Nb Nb As As As As Nb Nb As As As As Nb Nb As As As As Nb Nb As As As As Nb Nb As As As As Nb Nb As As As As Nb Nb As As As As Nb Nb As As As As Nb Nb As As As As Nb Nb As As As As Nb Nb As As As As Nb Nb As As As As Nb Nb As As As As Nb Nb As As As As Nb Nb As As As As Nb Nb As As As As Nb Nb As As As As Nb Nb As As As As Nb Nb As As As As Nb Nb As As", "substrate_atoms": 128, "positions_from_the_learned_potential_A": [[-6.5, 4.31, 7.43], [-10.81, 7.0, 9.31], [-10.8, 1.64, 9.3], [-8.65, 2.16, 10.76], [-8.64, 6.48, 10.76], [-12.94, 4.32, 12.3], [-8.66, 4.33, 12.31], [-6.48, 4.32, 13.82], [-10.8, 4.32, 13.82], [-6.48, 2.16, 15.35], [-10.8, 2.16, 15.35], [-8.64, 2.16, 16.88], [-8.64, 6.48, 16.88], [-8.64, 0.0, 18.41], [-8.64, 4.32, 18.41], [-6.48, 4.32, 19.94], [-10.8, 4.32, 19.94], [-10.8, 6.48, 21.46], [-10.8, 2.16, 21.46], [-8.64, 2.16, 22.99], [-8.64, 6.48, 22.99], [-8.64, 0.0, 24.52], [-8.64, 4.32, 24.52], [-6.48, 4.32, 26.05], [-10.8, 4.32, 26.05], [-6.51, 2.14, 27.56], [-6.35, 6.49, 27.55], [-8.66, 2.18, 29.15], [-8.56, 6.76, 28.93], [-8.79, 0.14, 30.91], [-8.7, 4.54, 30.22], [-10.81, 7.32, 31.77], [-10.82, 8.63, 7.43], [-15.13, 2.68, 9.31], [-15.12, 5.97, 9.3], [-12.97, 6.48, 10.76], [-12.96, 2.16, 10.76], [-17.26, 0.0, 12.3], [-12.98, 0.01, 12.31], [-10.8, 0.0, 13.82], [-15.12, 8.64, 13.82], [-10.8, 6.48, 15.35], [-15.12, 6.48, 15.35], [-12.96, 6.48, 16.88], [-12.96, 2.16, 16.88], [-12.96, 4.32, 18.41], [-12.96, 0.0, 18.41], [-10.8, 0.0, 19.94], [-15.12, 0.0, 19.94], [-15.12, 2.16, 21.46], [-15.12, 6.48, 21.46], [-12.96, 6.48, 22.99], [-12.96, 2.16, 22.99], [-12.96, 4.32, 24.52], [-12.96, 0.0, 24.52], [-10.8, 0.0, 26.05], [-15.12, 0.0, 26.05], [-10.8, 6.48, 27.56], [-10.8, 2.15, 27.55], [-13.04, 6.77, 28.92], [-12.94, 2.19, 29.15], [-12.92, 4.56, 30.22], [-12.82, 0.15, 30.9], [-15.17, 7.99, 32.02], [-15.14, 4.31, 7.43], [-2.17, 7.0, 9.31], [-2.16, 1.64, 9.3], [-0.01, 2.16, 10.76], [-0.0, 6.48, 10.76], [-4.3, 4.32, 12.3], [-0.02, 4.33, 12.31], [-15.12, 4.32, 13.82], [-2.16, 4.32, 13.82], [-15.12, 2.16, 15.35], [-2.16, 2.16, 15.35], [-0.0, 2.16, 16.88], [0.0, 6.48, 16.88], [-0.0, 0.0, 18.41], [0.0, 4.32, 18.41], [-15.12, 4.32, 19.94], [-2.16, 4.32, 19.94], [-2.16, 6.48, 21.46], [-2.16, 2.16, 21.46], [0.0, 2.16, 22.99], [0.0, 6.48, 22.99], [-0.0, 0.0, 24.52], [0.0, 4.32, 24.52], [-15.12, 4.32, 26.05], [-2.16, 4.32, 26.05], [-15.09, 2.14, 27.56], [-15.25, 6.49, 27.55], [-17.25, 1.93, 29.14], [-0.08, 6.52, 29.16], [-0.39, 8.57, 30.97], [-17.21, 4.21, 30.39], [-2.16, 6.27, 32.38], [-2.18, 8.63, 7.43], [-6.49, 2.68, 9.31], [-6.48, 5.97, 9.3], [-4.33, 6.48, 10.76], [-4.32, 2.16, 10.76], [-8.62, 0.0, 12.3], [-4.34, 0.01, 12.31], [-2.16, 0.0, 13.82], [-6.48, 8.64, 13.82], [-2.16, 6.48, 15.35], [-6.48, 6.48, 15.35], [-4.32, 6.48, 16.88], [-4.32, 2.16, 16.88], [-4.32, 4.32, 18.41], [-4.32, 0.0, 18.41], [-2.16, 0.0, 19.94], [-6.48, 0.0, 19.94], [-6.48, 2.16, 21.46], [-6.48, 6.48, 21.46], [-4.32, 6.48, 22.99], [-4.32, 2.16, 22.99], [-4.32, 4.32, 24.52], [-4.32, 0.0, 24.52], [-2.16, 0.0, 26.05], [-6.48, 0.0, 26.05], [-2.15, 6.48, 27.54], [-2.15, 2.16, 27.6], [-4.23, 6.55, 29.16], [-4.35, 1.96, 29.13], [-4.4, 4.24, 30.38], [-3.94, 8.62, 30.97], [-6.44, 7.98, 32.02], [-14.26, 4.41, 46.33], [-0.44, 8.01, 45.88], [-16.0, 6.17, 45.2], [-15.99, 3.22, 44.68], [-14.26, 1.2, 44.31], [-0.44, 4.89, 43.49], [-15.99, 7.34, 42.82], [-15.99, 2.38, 42.17], [-0.44, 0.42, 41.67], [-14.26, 6.11, 41.09], [-15.99, 4.16, 40.55], [-15.99, 7.83, 39.91], [-14.26, 1.6, 39.19], [-0.43, 5.27, 38.55], [-15.99, 3.32, 38.01], [-16.0, 0.36, 37.51], [-14.25, 7.04, 36.89], [-0.44, 2.05, 36.28], [-16.04, 4.5, 35.6], [-16.07, 8.14, 35.05], [-0.45, 6.16, 34.43], [-14.28, 3.29, 34.0], [-15.83, 1.3, 33.45], [-16.07, 4.85, 32.7], [-0.43, 4.41, 46.33], [-3.89, 8.01, 45.88], [-2.17, 6.17, 45.2], [-2.17, 3.22, 44.68], [-0.43, 1.2, 44.31], [-3.9, 4.89, 43.49], [-2.17, 7.34, 42.82], [-2.17, 2.38, 42.17], [-3.89, 0.42, 41.67], [-0.44, 6.11, 41.09], [-2.16, 4.16, 40.55], [-2.16, 7.83, 39.91], [-0.44, 1.6, 39.19], [-3.89, 5.27, 38.55], [-2.16, 3.32, 38.01], [-2.16, 0.37, 37.44], [-0.46, 7.04, 36.95], [-3.89, 2.05, 36.28], [-2.16, 4.42, 35.46], [-2.17, 8.16, 34.85], [-3.88, 6.15, 34.43], [-0.4, 3.09, 33.8], [-2.16, 1.11, 32.94], [-2.16, 3.84, 31.98], [-3.89, 4.41, 46.33], [-7.35, 8.01, 45.88], [-5.63, 6.17, 45.2], [-5.62, 3.22, 44.68], [-3.89, 1.2, 44.31], [-7.35, 4.89, 43.49], [-5.62, 7.34, 42.82], [-5.62, 2.38, 42.17], [-7.35, 0.42, 41.67], [-3.89, 6.11, 41.09], [-5.62, 4.16, 40.55], [-5.62, 7.83, 39.91], [-3.89, 1.6, 39.19], [-7.35, 5.27, 38.55], [-5.62, 3.32, 38.01], [-5.61, 0.36, 37.51], [-3.87, 7.04, 36.95], [-7.35, 2.05, 36.33], [-5.57, 4.5, 35.6], [-5.54, 8.13, 35.05], [-7.24, 6.27, 34.28], [-3.93, 3.08, 33.8], [-5.78, 1.29, 33.44], [-5.54, 4.85, 32.7], [-7.35, 4.41, 46.33], [-10.81, 8.01, 45.88], [-9.08, 6.17, 45.2], [-9.08, 3.22, 44.68], [-7.35, 1.2, 44.31], [-10.81, 4.89, 43.49], [-9.08, 7.34, 42.82], [-9.08, 2.38, 42.17], [-10.81, 0.42, 41.67], [-7.35, 6.11, 41.09], [-9.08, 4.16, 40.55], [-9.08, 7.83, 39.91], [-7.35, 1.6, 39.19], [-10.81, 5.27, 38.55], [-9.08, 3.32, 38.01], [-9.08, 0.34, 37.43], [-7.36, 7.04, 36.89], [-10.81, 2.07, 36.29], [-9.05, 4.62, 35.59], [-9.05, 8.25, 34.79], [-10.81, 6.3, 34.25], [-7.33, 3.29, 34.0], [-9.1, 1.51, 33.26], [-9.02, 4.92, 32.72], [-10.81, 4.41, 46.33], [-14.26, 8.01, 45.88], [-12.54, 6.17, 45.2], [-12.54, 3.22, 44.68], [-10.8, 1.2, 44.31], [-14.27, 4.89, 43.49], [-12.54, 7.34, 42.82], [-12.54, 2.38, 42.17], [-14.27, 0.42, 41.67], [-10.81, 6.11, 41.09], [-12.53, 4.16, 40.55], [-12.53, 7.83, 39.91], [-10.81, 1.6, 39.19], [-14.26, 5.27, 38.55], [-12.53, 3.32, 38.01], [-12.53, 0.34, 37.43], [-10.81, 7.04, 36.86], [-14.26, 2.05, 36.33], [-12.56, 4.62, 35.59], [-12.56, 8.25, 34.79], [-14.37, 6.27, 34.29], [-10.81, 3.34, 33.96], [-12.52, 1.51, 33.26], [-12.6, 4.92, 32.72]], "relaxed_positions_A": [[-6.5, 4.31, 7.43], [-10.81, 7.0, 9.31], [-10.8, 1.64, 9.3], [-8.65, 2.16, 10.76], [-8.64, 6.48, 10.76], [-12.94, 4.32, 12.3], [-8.66, 4.33, 12.31], [-6.48, 4.32, 13.82], [-10.8, 4.32, 13.82], [-6.48, 2.16, 15.35], [-10.8, 2.16, 15.35], [-8.64, 2.16, 16.88], [-8.64, 6.48, 16.88], [-8.64, 0.0, 18.41], [-8.64, 4.32, 18.41], [-6.48, 4.32, 19.94], [-10.8, 4.32, 19.94], [-10.8, 6.48, 21.46], [-10.8, 2.16, 21.46], [-8.64, 2.16, 22.99], [-8.64, 6.48, 22.99], [-8.64, 0.0, 24.52], [-8.64, 4.32, 24.52], [-6.48, 4.32, 26.05], [-10.8, 4.32, 26.05], [-6.52, 2.14, 27.59], [-6.34, 6.49, 27.56], [-8.66, 2.23, 29.2], [-8.61, 6.83, 28.81], [-8.82, 0.13, 30.93], [-8.7, 4.68, 30.18], [-10.8, 7.23, 31.82], [-10.82, 8.63, 7.43], [-15.13, 2.68, 9.31], [-15.12, 5.97, 9.3], [-12.97, 6.48, 10.76], [-12.96, 2.16, 10.76], [-17.26, 0.0, 12.3], [-12.98, 0.01, 12.31], [-10.8, 0.0, 13.82], [-15.12, 8.64, 13.82], [-10.8, 6.48, 15.35], [-15.12, 6.48, 15.35], [-12.96, 6.48, 16.88], [-12.96, 2.16, 16.88], [-12.96, 4.32, 18.41], [-12.96, 0.0, 18.41], [-10.8, 0.0, 19.94], [-15.12, 0.0, 19.94], [-15.12, 2.16, 21.46], [-15.12, 6.48, 21.46], [-12.96, 6.48, 22.99], [-12.96, 2.16, 22.99], [-12.96, 4.32, 24.52], [-12.96, 0.0, 24.52], [-10.8, 0.0, 26.05], [-15.12, 0.0, 26.05], [-10.8, 6.47, 27.47], [-10.8, 2.14, 27.59], [-12.99, 6.83, 28.81], [-12.95, 2.23, 29.2], [-12.9, 4.68, 30.18], [-12.79, 0.13, 30.93], [-14.74, 7.3, 31.91], [-15.14, 4.31, 7.43], [-2.17, 7.0, 9.31], [-2.16, 1.64, 9.3], [-0.01, 2.16, 10.76], [-0.0, 6.48, 10.76], [-4.3, 4.32, 12.3], [-0.02, 4.33, 12.31], [-15.12, 4.32, 13.82], [-2.16, 4.32, 13.82], [-15.12, 2.16, 15.35], [-2.16, 2.16, 15.35], [0.0, 2.16, 16.88], [0.0, 6.48, 16.88], [0.0, 0.0, 18.41], [0.0, 4.32, 18.41], [-15.12, 4.32, 19.94], [-2.16, 4.32, 19.94], [-2.16, 6.48, 21.46], [-2.16, 2.16, 21.46], [0.0, 2.16, 22.99], [0.0, 6.48, 22.99], [0.0, 0.0, 24.52], [0.0, 4.32, 24.52], [-15.12, 4.32, 26.05], [-2.16, 4.32, 26.05], [-15.09, 2.14, 27.59], [-15.27, 6.49, 27.56], [-17.23, 1.96, 29.18], [-0.06, 6.62, 29.19], [0.29, 8.65, 31.14], [-17.19, 4.28, 30.35], [-2.16, 6.37, 32.4], [-2.18, 8.63, 7.43], [-6.49, 2.68, 9.31], [-6.48, 5.97, 9.3], [-4.33, 6.48, 10.76], [-4.32, 2.16, 10.76], [-8.62, 0.0, 12.3], [-4.34, 0.01, 12.31], [-2.16, 0.0, 13.82], [-6.48, 8.64, 13.82], [-2.16, 6.48, 15.35], [-6.48, 6.48, 15.35], [-4.32, 6.48, 16.88], [-4.32, 2.16, 16.88], [-4.32, 4.32, 18.41], [-4.32, 0.0, 18.41], [-2.16, 0.0, 19.94], [-6.48, 0.0, 19.94], [-6.48, 2.16, 21.46], [-6.48, 6.48, 21.46], [-4.32, 6.48, 22.99], [-4.32, 2.16, 22.99], [-4.32, 4.32, 24.52], [-4.32, 0.0, 24.52], [-2.16, 0.0, 26.05], [-6.48, 0.0, 26.05], [-2.16, 6.49, 27.59], [-2.16, 2.13, 27.64], [-4.26, 6.63, 29.19], [-4.38, 1.96, 29.18], [-4.42, 4.29, 30.35], [-4.62, 8.65, 31.14], [-6.87, 7.3, 31.91], [-14.26, 4.35, 46.38], [-0.44, 7.94, 45.93], [-16.0, 6.1, 45.25], [-15.99, 3.15, 44.73], [-14.26, 1.13, 44.36], [-0.44, 4.83, 43.54], [-15.99, 7.28, 42.87], [-15.99, 2.31, 42.22], [-0.44, 0.36, 41.72], [-14.26, 6.04, 41.15], [-15.99, 4.09, 40.61], [-15.99, 7.76, 39.97], [-14.26, 1.53, 39.24], [-0.43, 5.2, 38.6], [-15.99, 3.25, 38.06], [-15.99, 0.3, 37.52], [-14.26, 6.98, 36.93], [-0.43, 2.02, 36.36], [-16.02, 4.46, 35.63], [-16.01, 8.11, 34.99], [-0.43, 6.16, 34.43], [-14.3, 3.19, 33.95], [-16.03, 1.32, 33.43], [-16.1, 4.78, 32.74], [-0.43, 4.35, 46.38], [-3.89, 7.94, 45.93], [-2.17, 6.1, 45.25], [-2.16, 3.15, 44.73], [-0.43, 1.13, 44.36], [-3.89, 4.83, 43.54], [-2.16, 7.28, 42.87], [-2.16, 2.31, 42.22], [-3.89, 0.36, 41.72], [-0.43, 6.04, 41.15], [-2.16, 4.09, 40.61], [-2.16, 7.76, 39.97], [-0.43, 1.53, 39.24], [-3.89, 5.2, 38.6], [-2.16, 3.25, 38.06], [-2.16, 0.31, 37.51], [-0.45, 6.99, 36.97], [-3.89, 2.02, 36.36], [-2.16, 4.46, 35.58], [-2.16, 8.16, 34.95], [-3.89, 6.16, 34.42], [-0.44, 3.11, 33.92], [-2.16, 1.17, 33.11], [-2.16, 3.95, 32.01], [-3.89, 4.35, 46.38], [-7.35, 7.94, 45.93], [-5.62, 6.1, 45.25], [-5.62, 3.15, 44.73], [-3.89, 1.13, 44.36], [-7.35, 4.83, 43.54], [-5.62, 7.28, 42.87], [-5.62, 2.31, 42.22], [-7.35, 0.36, 41.72], [-3.89, 6.04, 41.15], [-5.62, 4.09, 40.61], [-5.62, 7.76, 39.97], [-3.89, 1.53, 39.24], [-7.35, 5.2, 38.6], [-5.62, 3.25, 38.06], [-5.62, 0.3, 37.52], [-3.88, 6.99, 36.97], [-7.35, 2.04, 36.36], [-5.59, 4.46, 35.63], [-5.6, 8.11, 34.99], [-7.29, 6.18, 34.32], [-3.88, 3.11, 33.92], [-5.58, 1.32, 33.43], [-5.51, 4.78, 32.74], [-7.35, 4.35, 46.38], [-10.81, 7.94, 45.93], [-9.08, 6.1, 45.25], [-9.08, 3.15, 44.73], [-7.35, 1.13, 44.36], [-10.81, 4.83, 43.54], [-9.08, 7.28, 42.87], [-9.08, 2.31, 42.22], [-10.81, 0.36, 41.72], [-7.35, 6.04, 41.15], [-9.08, 4.09, 40.61], [-9.08, 7.76, 39.97], [-7.35, 1.53, 39.24], [-10.8, 5.2, 38.6], [-9.08, 3.25, 38.06], [-9.08, 0.3, 37.48], [-7.35, 6.98, 36.93], [-10.8, 2.05, 36.35], [-9.06, 4.49, 35.61], [-9.05, 8.15, 34.88], [-10.8, 6.19, 34.29], [-7.31, 3.18, 33.95], [-9.06, 1.39, 33.37], [-9.03, 4.8, 32.75], [-10.8, 4.35, 46.38], [-14.26, 7.94, 45.93], [-12.54, 6.1, 45.25], [-12.53, 3.15, 44.73], [-10.8, 1.13, 44.36], [-14.26, 4.83, 43.54], [-12.53, 7.28, 42.87], [-12.53, 2.31, 42.22], [-14.26, 0.36, 41.72], [-10.8, 6.04, 41.15], [-12.53, 4.09, 40.61], [-12.53, 7.76, 39.97], [-10.8, 1.53, 39.24], [-14.26, 5.2, 38.6], [-12.53, 3.25, 38.06], [-12.53, 0.3, 37.48], [-10.8, 6.98, 36.91], [-14.26, 2.04, 36.36], [-12.55, 4.49, 35.61], [-12.55, 8.15, 34.88], [-14.32, 6.18, 34.32], [-10.8, 3.2, 33.95], [-12.55, 1.39, 33.37], [-12.58, 4.8, 32.75]], "largest_force_eV_per_A": 0.054}, "notes_on_the_results": {"warnings": ["CdSe's bare levels, and so the dipole, are those of its partly filled plane, and may be far from a real surface's. So may the line-up, where the crystals hardly bond.", "The Fermi level has reached r²SCAN's own conduction band, whose carriers hold it back, so the barriers are less sure. The edges are read just behind the relaxed atoms.", "NbAs₂ has few states at its Fermi level, which its faces, strain or doping can therefore move, and it's calculated without spin–orbit coupling. On this k-mesh its slab shows a gap of 0.18 eV, within which that level is unsure, and the standard errors allow half of it.", "The joined cell has rearranged, moving an atom of Se in CdSe by 2.9 Å, and another search could end elsewhere.", "The crystals have begun to react or mix, and the values include that. These atoms have lost at least half of their shortest bonds to their own crystal, and are bonded to the other: 1 Se of CdSe (from Cd to As)."]}, "run_times": ["structure search with the learned potential PET-MAD and D3 (248 atoms): 474 s on 16 vCPUs (AMD EPYC).", "r²SCAN+rVV10 potentials and edges of a bulk crystal in our DFT code (2 atoms): 6 s on 16 vCPUs (Intel Xeon).", "HSE06 band edges of a bulk crystal in our DFT code (2 atoms): 11 s on 16 vCPUs (Intel Xeon).", "r²SCAN+rVV10 relaxation of a slab in our DFT code (248 atoms): 1,761 s on 60 vCPUs (Intel Xeon).", "r²SCAN+rVV10 single point of a slab in our DFT code, 2 runs (248 atoms): 894 to 1,042 s each on 60 vCPUs (Intel Xeon).", "r²SCAN+rVV10 relaxation of a slab in our DFT code, 4 runs (120 to 248 atoms): 222 to 1,752 s each on 16 vCPUs (AMD EPYC, Intel Xeon).", "r²SCAN+rVV10 single point of a slab in our DFT code, 3 runs (120 to 128 atoms): 256 to 776 s each on 16 vCPUs (Intel Xeon).", "r²SCAN+rVV10 relaxation of a slab in our DFT code, with no result as it stopped with an error, 2 runs: 431 to 629 s each on 16 vCPUs (Intel Xeon)."]}